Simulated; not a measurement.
{"material": "amorphous Al₆₃Si₂₃Sr₁₄ oxide", "family": "silicate, aluminate and oxynitride glasses", "design": {"Al": 63, "Mg": 0, "Sr": 14, "La": 0, "Y": 0, "Sc": 0, "Ta": 0, "Ti": 0, "nitrogen": 0}, "nominal_atomic_percent": {"Al": 24.75, "Si": 9.04, "Sr": 5.5, "O": 60.71}, "method": "One small cell of this glass, which a learned potential quenched from the melt. r²SCAN in the DFT code relaxed the atoms without spin, in a cell whose volume the potential had set, and HSE06 was run on the result. A gap lies between a cell's highest filled and lowest empty levels at Γ, so tail and defect states count. The formation energy is from the elements' crystals and O₂ and N₂ molecules, with no correction. The quench is many orders of magnitude faster than any real melt's, and the glass has no hydrogen or pores, so a deposited film may be denser or lighter. This composition may crystallise or unmix when it is really melted.", "check_against_measurements": "None of these values has been checked against measurements.", "atoms_in_the_cell": {"Al": 20, "O": 49, "Si": 7, "Sr": 5}, "shows_crystalline_order": false, "formation_energy_ev_per_atom": -3.144, "r2scan_gap_ev": 4.359, "hse06_gap_ev": 5.437, "relaxation": {"converged": true, "steps": 7, "energy_change_ev": -0.072, "largest_force_left_ev_per_angstrom": 0.05}, "structure_from_the_learned_potential": {"cubic_cell_side_angstrom": 10.241, "positions_angstrom": {"Al": [[9.971, 5.459, 9.087], [5.026, 3.179, 7.316], [8.804, 2.728, 1.338], [7.364, 9.509, 7.742], [1.374, 0.113, 10.171], [0.288, 7.808, 0.955], [8.452, 10.204, 0.471], [4.219, 6.21, 3.135], [4.255, 4.262, 0.652], [4.578, 8.975, 6.438], [5.451, 0.268, 9.129], [1.58, 10.06, 6.071], [1.143, 2.675, 4.874], [3.059, 1.372, 7.666], [9.734, 7.929, 6.843], [3.858, 0.928, 1.371], [1.317, 2.057, 2.396], [6.94, 5.367, 2.102], [0.82, 5.72, 6.079], [8.872, 0.712, 3.567]], "O": [[0.579, 4.315, 5.152], [4.271, 7.303, 6.776], [2.386, 2.764, 3.615], [5.612, 9.335, 7.8], [7.582, 1.47, 4.412], [4.881, 4.769, 6.308], [8.045, 2.743, 9.976], [7.851, 0.727, 6.948], [8.171, 6.619, 2.898], [4.661, 0.405, 2.848], [5.357, 9.174, 4.927], [8.248, 5.158, 9.104], [4.413, 10.035, 0.166], [0.718, 7.592, 2.656], [8.057, 8.036, 7.191], [2.073, 0.777, 1.467], [6.792, 9.068, 2.688], [5.673, 5.226, 3.332], [0.153, 6.213, 0.324], [0.11, 1.699, 3.732], [3.234, 10.083, 6.722], [8.804, 8.538, 1.084], [6.196, 3.935, 8.329], [9.917, 0.386, 9.977], [8.415, 1.056, 1.865], [0.164, 7.211, 5.227], [6.566, 6.937, 1.074], [7.193, 10.121, 9.49], [2.396, 5.542, 6.986], [4.394, 7.944, 2.758], [10.115, 6.297, 7.49], [3.576, 5.534, 1.657], [1.427, 1.582, 6.218], [4.74, 1.63, 8.316], [5.815, 2.324, 5.994], [3.479, 4.801, 9.363], [1.671, 9.266, 4.54], [1.579, 8.632, 0.145], [0.388, 9.349, 7.094], [6.095, 4.485, 0.563], [4.182, 2.632, 1.236], [3.23, 6.053, 4.598], [1.959, 1.108, 8.917], [0.293, 3.039, 1.39], [0.897, 4.162, 8.606], [3.145, 3.162, 7.366], [8.118, 4.051, 2.213], [9.348, 9.31, 3.926], [8.316, 3.226, 6.41]], "Si": [[7.423, 1.965, 5.947], [7.153, 4.05, 9.596], [0.43, 8.401, 4.021], [2.448, 4.367, 8.228], [3.815, 5.939, 6.095], [7.575, 7.817, 1.984], [5.263, 9.208, 3.333]], "Sr": [[0.072, 5.169, 2.711], [4.979, 2.81, 3.72], [9.87, 1.883, 8.066], [3.906, 7.588, 0.237], [7.32, 5.465, 6.697]]}}, "structure_relaxed_by_dft": {"cubic_cell_side_angstrom": 10.241, "positions_angstrom": {"Al": [[9.99, 5.466, 9.085], [5.036, 3.193, 7.325], [8.805, 2.724, 1.344], [7.359, 9.504, 7.738], [1.357, 0.118, 10.176], [0.302, 7.808, 0.952], [8.439, 10.192, 0.486], [4.236, 6.19, 3.124], [4.269, 4.251, 0.653], [4.573, 9.021, 6.414], [5.445, 0.28, 9.139], [1.58, 10.073, 6.059], [1.113, 2.674, 4.882], [3.039, 1.386, 7.698], [9.737, 7.945, 6.834], [3.838, 0.923, 1.378], [1.298, 2.058, 2.407], [6.932, 5.359, 2.098], [0.836, 5.734, 6.069], [8.856, 0.701, 3.575]], "O": [[0.582, 4.326, 5.163], [4.233, 7.351, 6.722], [2.362, 2.771, 3.628], [5.604, 9.362, 7.788], [7.56, 1.436, 4.426], [4.901, 4.807, 6.352], [8.036, 2.722, 9.985], [7.838, 0.732, 6.966], [8.16, 6.606, 2.904], [4.645, 0.395, 2.85], [5.382, 9.187, 4.919], [8.279, 5.131, 9.116], [4.397, 10.036, 0.164], [0.738, 7.594, 2.65], [8.06, 8.031, 7.193], [2.055, 0.776, 1.478], [6.783, 9.06, 2.663], [5.671, 5.187, 3.324], [0.158, 6.212, 0.327], [0.079, 1.712, 3.739], [3.234, 10.128, 6.724], [8.803, 8.52, 1.093], [6.253, 3.908, 8.309], [9.895, 0.364, 9.963], [8.419, 1.048, 1.872], [0.188, 7.221, 5.228], [6.542, 6.929, 1.089], [7.179, 10.114, 9.495], [2.411, 5.563, 6.992], [4.405, 7.927, 2.77], [10.115, 6.303, 7.483], [3.593, 5.542, 1.633], [1.386, 1.588, 6.23], [4.727, 1.656, 8.341], [5.812, 2.333, 6.002], [3.506, 4.761, 9.346], [1.712, 9.261, 4.538], [1.579, 8.635, 0.125], [0.399, 9.352, 7.087], [6.099, 4.478, 0.548], [4.177, 2.627, 1.244], [3.247, 6.019, 4.589], [1.939, 1.153, 8.948], [0.286, 3.041, 1.392], [0.915, 4.173, 8.6], [3.144, 3.162, 7.328], [8.129, 4.064, 2.195], [9.377, 9.315, 3.941], [8.334, 3.2, 6.37]], "Si": [[7.411, 1.951, 5.948], [7.166, 4.039, 9.603], [0.462, 8.406, 4.012], [2.464, 4.362, 8.209], [3.823, 5.956, 6.085], [7.567, 7.797, 1.989], [5.261, 9.204, 3.324]], "Sr": [[0.046, 5.165, 2.716], [4.937, 2.782, 3.743], [9.843, 1.91, 8.081], [3.925, 7.6, 0.265], [7.367, 5.428, 6.672]]}}, "run_times": ["a learned potential's quench at 7 K/ps in LAMMPS, 4 melts to a run, 4 runs (397 to 402 atoms): 3,477 to 3,517 s each on 4 vCPUs (AMD EPYC).", "a learned potential's quench of 6 small cells in LAMMPS (79 atoms): 231 s on 4 vCPUs (AMD EPYC).", "r²SCAN relaxation, 6 runs (79 to 82 atoms): 19 to 136 s each on 16 vCPUs (AMD EPYC, Intel Xeon).", "r²SCAN single point, 6 runs (79 to 82 atoms): 5 to 24 s each on 16 vCPUs (AMD EPYC, Intel Xeon).", "HSE06 single point, 6 runs (79 to 82 atoms): 10 to 67 s each on 16 vCPUs (AMD EPYC, Intel Xeon)."]}